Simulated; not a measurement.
{"series": "the Pt 4f line of Pt that is bonded to eight Pt and one O at an interface, from that of the Pt electrode there, by the stack", "what_changes": "the stack, and the atom's own place and strain", "about": "These values are gathered from the members' own records, and the series may have further members that aren't given here. A pair of members is compared in the methods that have both. The methods disagree on it if two put it in opposite orders, each by more than any stated margin, and it's otherwise too close to tell if one is within that margin. Signs are counted likewise. A percentage is null where the mean size is within the margin. Agreement between methods doesn't show that they're right.", "quantities": [{"quantity": "its shift, in eV", "methods_and_checks": ["XPS binding energies by ΔSCF in VASP 6.6.1, with plane waves to 420 eV and PAW potentials, in the meta-GGA r²SCAN, the meta-GGA LAK and the GGA PBEsol, each self-consistent. A binding energy is the total energy with one core electron taken from one atom, less the ground state's, with the atoms held. The valence electrons relax about the hole. The hole is spherical and has no spin, and the other core electrons are frozen, so there are no multiplets, spin–orbit splittings, satellites or widths. The structures were relaxed beforehand in our DFT code's r²SCAN. The runs have the one k-point (¼, ¼, 0), 0.2 eV of Gaussian smearing and no spin. The electron goes to the Fermi level, so the cell stays neutral. The hole's periodic images are removed by this study's own model of a Gaussian charge between grounded plates, with the oxide's calculated optical permittivity. The metal's electrons screen the hole, partly on its own atom, whose gain is counted in the bands within about 1 eV of the Fermi level. Holes are made only in the metal and within about 5.5 Å of it, since in so small a cell a further one and its images can pull the oxide's conduction band down to the Fermi level. Each binding energy is calculated as a difference from the same line in a gas. A shift uses no measured value. Against measurements, this study's HSE06 values (r²SCAN's at metals) were off on average by 0.32 eV (28.4%) in 55 shifts of atoms at interfaces or defects (with the right sign in 50 of the 51 of 0.3 eV or more), 0.33 eV (12.1%) in 16 shifts between layers (with the right sign in 16 of the 16 of 0.3 eV or more) and 0.42 eV (42% of a typical shift of 1 eV) in 38 lines counted from another element's or from a metal's Fermi level. Our marks are 25% with nine right signs in ten for each of the first two groups, and 0.5 eV for the third. By those, the first misses. Without GeO₂'s values, whose miss led us to change Ge's PAW file, the first group was 0.29 eV (26.6%) off, and the first misses. 49 more measured values have no calculated one. A measured peak's assignment to a bonding is itself often inferred, and some were measured on another shell, as Ga's and Ge's 3d. As a test of the frozen core, HSE06's shifts between gas molecules were set against all-electron ΔSCF in PySCF: Pt 4f was, in one shift, 0.19 eV (4%) too large. Each value is one atom's, in one small model, and atoms of one bonding differ by a few tenths of an eV in a glass. The core is frozen but for the hole."], "members": [{"member": "Pt10 in a stack of amorphous HfO₂ between Pt(111) electrodes, in the electrode's outer plane at interface 2", "r²SCAN": 0.19, "LAK": 0.25, "PBEsol": 0.12}, {"member": "Pt72 in a stack of amorphous SiO₂ between Pt(111) electrodes, in the electrode's outer plane at interface 1", "r²SCAN": 0.04, "LAK": 0.09, "PBEsol": 0.0}], "agreement": {"margin": 0.1, "all methods": {"on_each_member's_sign": {"agree": 1, "disagree": 0, "too_close_to_tell": 1}, "on_each_pair's_order": {"agree": 1, "disagree": 0}}, "LAK against r²SCAN": {"on_each_member's_sign": {"agree": 1, "disagree": 0, "too_close_to_tell": 1}, "on_each_pair's_order": {"agree": 1, "disagree": 0}, "mean_difference": 0.055, "mean_absolute_difference_as_percent_of_the_mean_size": 47.8, "mean_absolute_difference_in_changes_between_members_as_percent_of_their_mean_size": 6.7}, "PBEsol against r²SCAN": {"on_each_member's_sign": {"agree": 1, "disagree": 0, "too_close_to_tell": 1}, "on_each_pair's_order": {"agree": 1, "disagree": 0}, "mean_difference": -0.055, "mean_absolute_difference_as_percent_of_the_mean_size": 47.8, "mean_absolute_difference_in_changes_between_members_as_percent_of_their_mean_size": 20.0}}}]}